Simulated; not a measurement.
{"formula": "Mg6Au2Al", "space_group": "Immm", "property": "Bader charges", "method": {"name": "r²SCAN, with Bader's analysis of the density", "program": "our DFT code", "known_error": "In our tests on over 100 crystals, our DFT code's and VASP's mean charges of an element differed by 0.01 e in the median, and by about 0.3 e at most, in perchlorates, where our DFT code's match a calculation with all the electrons."}, "notes": ["Sites are numbered by element in the order of the structure's list, and are given only where an element's atoms differ by 0.05 e or more.", "A Bader charge is not an oxidation state: in a salt it's usually smaller, and in an alloy it also counts how the atoms share the space.", "Our own script averages the atoms' charges, and gives any maximum of the density on a bond between two like atoms of a non-metal or metalloid to those atoms.", "Electrons between the atoms, as in an electride, count as an atom's unless the density has a maximum there.", "The values leave out spin–orbit coupling."], "structure": {"cell": {"a": 8.441, "b": 8.65, "c": 10.174}, "sites": [["Mg", "8l", 0, 0.1924, 0.1533], ["Mg", "8m", 0.3068, 0, 0.2516], ["Mg", "8n", 0.3093, 0.3017, 0], ["Au", "4e", 0.1993, 0, 0], ["Au", "4i", 0, 0, 0.3576], ["Al", "2b", 0, 0.5, 0.5], ["Al", "2d", 0.5, 0, 0.5]], "relaxed_in": "r²SCAN", "starting_structure": "a guess, made by putting other elements into a known structure and scaling its cell"}, "values": {"mean_charges_e": {"Mg": 1.43, "Au": -3.27, "Al": -2.02}, "charges_of_unlike_sites_e": {"Mg1": 1.41, "Mg2": 1.38, "Mg3": 1.49, "Au1": -3.46, "Au2": -3.09, "Al1": 0.07, "Al2": -4.1}, "mean_basin_volumes_Å3": {"Mg": 8.5, "Au": 45.5, "Al": 43.9}}, "ground_state": {"method": "r²SCAN", "program": "our DFT code", "energy_above_hull_meV_per_atom": 67, "magnetic_order": "none"}, "run_times": {"this_property": ["Our DFT code, r²SCAN single point with Bader charges (18 atoms, 256 k-points): 28 s on 16 vCPUs (Intel Xeon)."]}}